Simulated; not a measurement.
{"subject": "a clean grain boundary", "material": "HfN (rock salt)", "boundary": "Σ3 (110) twist boundary", "method": "Plane-wave PAW DFT in our DFT code, at 0 K, without vibrations or spin–orbit coupling. The cell is a periodic bicrystal of 100 atoms, with two equivalent boundaries about 14 Å apart. r²SCAN relaxed its atoms (to 0.01 eV/Å, from a shaken start in place of the program's test for saddles) and its third vector, with the other two held at r²SCAN's bulk lattice. The boundary's energy is the bicrystal's excess over the perfect crystal, on the same k-points in the plane. The work of separation is the energy to part one boundary into two faces in the same repeat, so it has no plastic work and no larger reconstruction. The faces are as the cut leaves them, and may keep part of the boundary. r²SCAN relaxed the faces on a coarser mesh, and their energy is on the bicrystal's. The values in PBEsol and RPBE are single points on r²SCAN's structures, scaled evenly to each method's own bulk volume. The bicrystal's mesh has 80 k-points, a Gaussian smearing of 0.15 eV is extrapolated to none, and the smooth cutoff's middle is 510 eV in r²SCAN, 480 eV in PBEsol and 480 eV in RPBE. The search for lower electronic states was on for these energies.", "search": "Potentials only proposed the structures. 2,192 trials, many with annealing, varied the grains' slide and the boundary's number of atoms, in repeats of up to 2 coincidence cells, at the crystal's own composition. Most ran on the learned potential NEP89, and the learned potential PET-MAD ranked the best. The first two searches, which were independent, ended on the same energy. r²SCAN relaxed 4 candidates, and this is the lowest that ended soundly, or the simplest within 0.003 J/m² plus 0.7% of it. The cut is the weakest that the potential found among 64 flat and wavy ones.", "lab_check": "Our energies of conducting compounds' boundaries have no lab check, as we found no usable measurement.", "our_tests": "These are of samples from all our crystals. Of 62 boundaries searched again, about three times as long and from other seeds, 4 fell by 3 to 5% in energy and no other by over 1%. In 30, grains 1.7 times as thick changed the energy by 1.3% on average (at most 6.5%), and the excess volume by 0.03 Å (10% of its mean). Relaxing 13 again, with no symmetry and the program's own tolerances and test for saddles, left 12 within 0.5%, while one grain of the other transformed. On six, VASP's r²SCAN was within 3% of our DFT code's in the work of separation, and in the energy within 4%, or 0.003 J/m² for a twin of 0.02.", "doubts": ["Its work of separation is an upper bound, as a larger repeat or a further search may find a weaker cut."], "geometry": {"disorientation_deg": 60.0, "lower_grain's_directions": {"x": "[1-12]", "y": "[1-1-1]"}, "r²SCAN_lattice_constants_A": [4.525, 4.525, 4.525], "in_series": ["twist on (110), at 70.5° (the twist angle)"]}, "boundary_energy_J_m2": {"r²SCAN": 1.79, "PBEsol": 2.241, "RPBE": 1.528}, "work_of_separation_J_m2": {"r²SCAN": 3.3, "PBEsol": 3.38, "RPBE": 2.64}, "agreement": "The methods agree on the sign of the boundary's energy, and span 40% of r²SCAN's value. The methods agree on the sign of the work of separation, and span 22% of r²SCAN's value.", "r²SCAN_plain_faces": {"about": "r²SCAN relaxed the perfect crystal's slab, 14 Å thick or more and in its smallest repeat, at the flat cut on this plane that the potential found weakest. Where the grains' planes differ, it's the mean of their two slabs. The work to those faces is the work of that cleaving less the boundary's energy.", "work_of_cleaving_the_perfect_crystal_J_m2": 5.37, "work_of_separation_to_those_faces_J_m2": 3.58}, "r²SCAN_form": {"about": "A bond joins unlike atoms within 2.83 Å, so any between like atoms go uncounted. An atom is disturbed if its nearest shells, of twelve or more atoms, lie, as a root mean square, over a tenth of the shortest bond from their places in either grain. A hole's radius is the distance from its middle to the nearest nucleus. Counts are for one boundary.", "excess_volume_A3_per_A2": 0.95, "repeat_in_coincidence_cells": 1, "repeat's_area_A2": 43.4, "the_boundary's_plane_is": "no mirror or glide plane", "disturbed_atoms_per_nm2": 55.2, "net_bonds_missing_per_nm2": 23.0, "bonds_cut_in_separation_per_nm2": 9.2, "shortest_distances_A": {"bicrystal": {"Hf–Hf": 3.08, "Hf–N": 2.1, "N–N": 3.0}, "bulk": {"Hf–Hf": 3.2, "Hf–N": 2.26, "N–N": 3.2}}, "roomiest_hole's_radius_A": {"bicrystal": 2.52, "bulk": 1.96}}, "r²SCAN_sites": {"about": "The 12 most disturbed of the boundary's unlike sites, and then the bulk's.", "columns": ["element", "height_over_the_boundary_A", "in_each_repeat", "bonds", "shortest_bond_A", "mean_bond_A", "voronoi_volume_A3", "bader_charge_e"], "rows": [["Hf", 0.66, 2, 5, 2.11, 2.23, 13.8, 2.12], ["N", 0.87, 2, 4, 2.1, 2.14, 14.5, -1.83], ["N", 0.84, 2, 5, 2.15, 2.23, 13.7, -1.91], ["Hf", 0.79, 2, 4, 2.21, 2.26, 16.1, 1.38], ["Hf", 2.34, 2, 5, 2.13, 2.23, 13.7, 1.93], ["N", 2.41, 2, 5, 2.17, 2.21, 13.5, -1.92], ["Hf", 2.24, 2, 6, 2.15, 2.24, 11.2, 2.21], ["N", 2.35, 2, 5, 2.17, 2.24, 13.8, -1.88], ["N", 2.35, 2, 6, 2.21, 2.29, 12.0, -1.97], ["Hf", 2.38, 2, 5, 2.19, 2.26, 13.9, 1.62], ["Hf", 3.86, 2, 6, 2.17, 2.26, 11.6, 2.09], ["N", 3.97, 2, 6, 2.23, 2.26, 11.5, -2.03], ["Hf", "bulk", null, 6, 2.26, 2.26, 11.6, 2.02], ["N", "bulk", null, 6, 2.26, 2.26, 11.6, -2.02]]}, "r²SCAN_other_forms": [{"repeat_in_coincidence_cells": 1, "boundary_energy_J_m2": 1.899, "excess_volume_A3_per_A2": 1.0}, {"repeat_in_coincidence_cells": 1, "boundary_energy_J_m2": 1.922, "excess_volume_A3_per_A2": 1.11}], "r²SCAN_structure": {"about": "The relaxed bicrystal, in Cartesian Å. One boundary lies at z = 14.26, and the other at about 2.", "cell": [[5.542, 0.0, 0.0], [0.0, 7.838, 0.0], [1.828, 0.223, 28.573]], "atoms": ["N 2.45 1.23 0.71", "N 0.44 3.84 0.74", "Hf 2.28 5.16 0.79", "Hf 4.27 2.38 0.91", "Hf 1.50 0.13 2.23", "Hf 5.05 5.18 2.37", "N 3.20 6.49 2.41", "N 5.22 1.27 2.44", "Hf 4.13 7.84 3.82", "N 0.43 6.56 3.91", "Hf 0.45 2.59 3.92", "N 2.28 1.24 3.92", "Hf 2.35 5.20 3.97", "N 4.20 3.95 3.98", "Hf 3.25 2.63 5.43", "N 5.09 1.34 5.49", "N 3.24 6.55 5.50", "Hf 1.34 7.80 5.50", "Hf 5.12 5.25 5.53", "N 1.38 3.90 5.54", "N 2.30 1.30 7.10", "Hf 2.31 5.22 7.10", "Hf 4.16 7.85 7.10", "N 4.15 3.90 7.11", "Hf 0.48 2.62 7.12", "N 0.46 6.54 7.17", "N 5.08 1.30 8.66", "Hf 5.06 5.22 8.72", "N 1.39 3.94 8.73", "Hf 1.39 7.83 8.73", "N 3.24 6.54 8.74", "Hf 3.23 2.61 8.74", "N 4.16 3.94 10.29", "Hf 5.97 2.59 10.30", "Hf 4.20 7.88 10.33", "N 2.30 1.29 10.34", "N 6.00 6.50 10.35", "Hf 2.29 5.21 10.40", "N 1.35 3.89 11.85", "Hf 3.20 2.64 11.87", "N 3.26 6.60 11.91", "Hf 5.09 5.25 11.91", "N 5.11 1.28 11.92", "Hf 1.41 7.84 12.02", "N 5.87 6.57 13.40", "N 2.34 1.35 13.42", "Hf 6.04 2.65 13.46", "Hf 4.04 7.71 13.60", "Hf 1.27 5.46 14.92", "Hf 3.26 2.68 15.04", "N 5.11 4.00 15.10", "N 3.09 6.61 15.12", "Hf 4.17 5.33 16.49", "Hf 2.32 7.94 16.60", "N 2.33 4.06 16.61", "N 6.03 6.57 16.61", "Hf 5.96 2.69 16.64", "N 4.11 1.44 16.67", "Hf 5.06 7.96 18.11", "N 3.22 6.67 18.16", "N 5.07 4.04 18.18", "Hf 1.42 5.30 18.19", "Hf 3.19 2.74 18.20", "N 1.38 1.40 18.22", "N 6.00 6.64 19.78", "N 4.14 1.40 19.79", "Hf 5.99 2.71 19.80", "Hf 4.15 5.35 19.80", "Hf 2.29 7.96 19.81", "N 2.30 4.03 19.84", "N 3.22 6.64 21.39", "N 5.07 4.04 21.40", "N 1.37 1.42 21.40", "Hf 3.22 2.72 21.41", "Hf 1.38 5.34 21.41", "Hf 5.07 7.95 21.42", "Hf 2.30 7.95 22.98", "Hf 5.99 2.72 22.99", "Hf 4.15 5.35 23.00", "N 6.00 6.64 23.00", "N 2.30 4.02 23.01", "N 4.15 1.42 23.02", "N 5.07 4.03 24.57", "Hf 5.08 7.94 24.60", "Hf 6.92 5.35 24.61", "Hf 3.22 2.71 24.61", "N 3.23 6.66 24.62", "N 6.91 1.42 24.62", "N 5.99 6.66 26.18", "Hf 4.18 5.32 26.20", "Hf 5.95 2.76 26.22", "N 2.30 4.02 26.22", "N 4.15 1.39 26.24", "Hf 2.31 7.94 26.29", "N 3.26 6.62 27.74", "Hf 6.95 5.37 27.77", "N 6.88 1.49 27.79", "N 5.04 4.00 27.80", "Hf 5.05 7.96 27.80", "Hf 3.20 2.73 27.91"]}, "notes_on_the_results": {"doubts": ["In r²SCAN, PBEsol and RPBE the cleaved cell is spin-polarised."]}, "run_times": ["search for the boundary's low forms, on the learned potential NEP89 (in LAMMPS) and the learned potential PET-MAD, 2 runs: 1,073 to 1,076 s each on 16 vCPUs (Intel Xeon).", "r²SCAN relaxation of the bulk, in our DFT code (2 atoms): 20 s on 16 vCPUs (AMD EPYC).", "r²SCAN relaxation of one form of the boundary, with single points of it and of the perfect crystal, in our DFT code, 3 runs (100 to 106 atoms): 705 to 3,640 s each on 16 vCPUs (AMD EPYC, Intel Xeon).", "r²SCAN relaxation of one form of the boundary, with single points of it and of the perfect crystal, in our DFT code (212 atoms): 3,184 s on 32 vCPUs (Intel Xeon).", "r²SCAN single points of the bicrystal and the perfect crystal, in our DFT code, 3 runs (100 to 106 atoms): 76 to 117 s each on one H100.", "search for the weakest cut, on the learned potential PET-MAD (100 atoms): 97 s on 16 vCPUs (AMD EPYC).", "r²SCAN relaxation and single point of the cleaved cell, in our DFT code (100 atoms): 249 s on one H100.", "PBEsol relaxation of the bulk, in our DFT code (2 atoms): 17 s on 16 vCPUs (AMD EPYC).", "PBEsol single points of the bicrystal and the perfect crystal, in our DFT code (100 atoms): 53 s on one H100.", "PBEsol single point of the cleaved cell, in our DFT code (100 atoms): 65 s on one H100.", "RPBE relaxation of the bulk, in our DFT code (2 atoms): 18 s on 16 vCPUs (AMD EPYC).", "RPBE single points of the bicrystal and the perfect crystal, in our DFT code (100 atoms): 40 s on one H100.", "RPBE single point of the cleaved cell, in our DFT code (100 atoms): 64 s on one H100.", "search for the perfect crystal's weakest flat cut, on the learned potential PET-MAD (18 atoms): 19 s on 8 vCPUs (AMD EPYC).", "r²SCAN relaxation and single point of the cleaved cell, in our DFT code (18 atoms): 1,517 s on 8 vCPUs (Intel Xeon)."]}